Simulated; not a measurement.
{"property": "how strain changes a point defect's energies", "host": "β-Ga2O3", "formula": "Ga2O3", "defect": "Fe on a site of Ga paired with Hf on a site of Ga", "symbol": "Fe_Ga–Hf_Ga", "method": "Plane-wave PAW DFT, in a supercell of 170 sites with one k-point away from Γ, Gaussian smearing of 0.01 eV and no symmetry, at 0 K and without vibrations, dispersion or spin–orbit coupling. Each charge starts from its own lowest site, structure and spin, which a search of many sites, rebonded shapes and random moves had found in r²SCAN and HSE06, without strain and with an older build. HSE06 relaxed the atoms to 0.005 eV/Å without strain, and to 0.01 at each strain of the series. DD-r²SCAN and r²SCAN each moved the atoms again, without strain. Each method has its own lattice and elastic constants, and its cutoff's middle is 510 eV in HSE06, 570 eV in DD-r²SCAN and 570 eV in r²SCAN. DD-r²SCAN is a dielectric-dependent global hybrid on r²SCAN, whose 26.5% of exact exchange is the inverse of r²SCAN's optical permittivity. G₀W₀ gives only the slope of the host's gap, on r²SCAN's orbitals and lattice and among 4×2×2 k-points, and warned that its gap or screening isn't converged. Each relaxed cell was searched for lower electronic states, with an open shell's net spin held. A strained one starts from the unstrained structure and magnetic order, so another form may come lower under strain. Dipoles come from the stress less the perfect supercell's, averaged over the defect's own symmetry. Charged formation energies have Kumagai and Oba's correction, with r²SCAN's static permittivity and its slope in the strain. Their dipoles take the band edge's own slope, in place of the program's estimated offset.", "known_error": "Against measurements, and as a share of their mean size, HSE06 missed the volumes of 12 dopants in Si, Ge, GaAs and diamond by 20% on average, the pressure shifts of 16 levels in Si, Ge, GaAs and InP by 19%, and the traceless dipoles of 6 defects in Si and diamond by 26%, with every clear sign right. Most of those levels' shifts are largely the band's own. No other host was checked, and so no oxide or nitride.", "definitions": "Strain and stress are positive in tension. The conventional cell's a lies along x and its b in the plane of x and y, and tensors are listed as xx, yy, zz, yz, xz and xy. The elastic dipole is minus the formation energy's slope in the strain, with the atoms' chemical potentials fixed. The relaxation volume is that energy's slope in the pressure, where 1 Å³ is 6.24 meV/GPa. It's the crystal's change of volume at a fixed number of sites. An atom's listed neighbours are only its nearest, and may leave out bonds that are over about a tenth longer. A charged defect's values depend on where its electrons go, and have the Fermi level tied to the valence band's top unless they name the conduction band. Where a strain splits either edge, dipoles and slopes take its mean, while the series takes the highest valence state and the lowest conduction one. Under biaxial strain the crystal is a film on the named plane with a free face, and under uniaxial stress a bar along the named direction with free sides, both by linear elasticity. The values hold only for the printed form and its copies under the host's symmetry. Any form on an unlike site or along an unlike bond wasn't strained, though it can lie close in energy and have slopes of the other sign.", "notes": ["All the methods share a supercell and k-point that needn't have the host's symmetry. Where an unpaired electron has nearly equal orbitals to choose from, that can pick one or turn the dipole."], "host_crystal": {"space_group": "C2/m", "a_b_c_Å": {"HSE06": [12.279, 3.042, 5.808], "DD-r²SCAN": [12.163, 3.017, 5.77], "r²SCAN": [12.256, 3.04, 5.809]}, "β_in_HSE06_degrees": 103.8, "volume_per_atom_Å3": {"HSE06": 10.53, "DD-r²SCAN": 10.28, "r²SCAN": 10.51}, "bulk_modulus_GPa": {"HSE06": 181, "DD-r²SCAN": 197, "r²SCAN": 181}, "elastic_constants_in_HSE06_GPa": {"C11": 246, "C12": 127, "C13": 135, "C15": -19, "C22": 357, "C23": 81, "C25": 14, "C33": 358, "C35": 8, "C44": 52, "C46": 18, "C55": 76, "C66": 99}, "band_gap_eV": {"HSE06": 4.19, "DD-r²SCAN": 5.74, "r²SCAN": 3.02}, "gap_under_pressure_meV_per_GPa": {"HSE06": 46.3, "DD-r²SCAN": 44.7, "r²SCAN": 45.0, "G₀W₀": 53.8}, "dipole_to_add_per_unit_charge_for_the_conduction_band_in_HSE06_eV": [8.4, 7.8, 9.0, 0.0, -0.6, 0.0]}, "states": [{"charge": 1, "net_spin_μB": 5, "structure_in_HSE06": {"point_group_within_0.04_Å": "1", "in_words": "One Hf has 6 O at 2.01 to 2.15 Å, and lies on a site of Ga, which in the perfect crystal has 6 neighbours at a mean 2.00 Å. One Fe has 6 O at 1.92 to 2.18 Å, and lies on a site of Ga, which in the perfect crystal has 6 neighbours at a mean 2.00 Å. The largest moments, in μB, are 4.23 on Fe, 0.16 on O, 0.12 on O and 0.11 on O.", "nearest_atoms_Å": ["Hf 0.00 1.56 -0.02", "Fe 0.00 -1.56 0.02", "O 0.35 -3.05 -1.15", "O -1.93 -1.47 -0.32", "O 0.36 -0.01 -1.21", "O 0.35 3.17 -1.19", "O -2.01 1.56 -0.33", "O -0.14 -3.03 1.45", "O 1.92 -1.47 0.72", "O 1.98 1.57 0.70", "O -0.14 0.05 1.48", "O -0.15 3.12 1.47"]}, "Bader_charges_and_volumes_in_HSE06": "Hf +2.77 e and 9.6 Å³; Fe +1.97 e and 7.5 Å³; the perfect host's Ga +2.01 e and 7.7 Å³; the perfect host's O -1.34 e and 12.4 Å³", "elastic_dipole_eV": {"HSE06": [10.1, 12.1, 11.2, -0.1, 0.6, 0.0], "DD-r²SCAN": [11.3, 13.7, 12.4, -0.1, 0.7, 0.0], "r²SCAN": [9.7, 11.8, 11.2, 0.0, 0.3, 0.0]}, "relaxation_volume_Å3": {"HSE06": 9.7, "DD-r²SCAN": 10.0, "r²SCAN": 9.5}, "relaxation_volume_with_the_Fermi_level_at_the_conduction_band_Å3": {"HSE06": 17.1, "DD-r²SCAN": 17.2, "r²SCAN": 16.7}, "slopes_of_the_formation_energy": {"meV_per_%_of_biaxial_strain": {"(0 0 1)": {"HSE06": -154, "DD-r²SCAN": -173, "r²SCAN": -145}}, "meV_per_%_of_strain_under_uniaxial_stress": {"[1 0 0]": {"HSE06": -31, "DD-r²SCAN": -35, "r²SCAN": -27}}}}, {"charge": 0, "net_spin_μB": 4, "structure_in_HSE06": {"point_group_within_0.04_Å": "1", "in_words": "One Hf has 6 O at 1.96 to 2.21 Å, and lies on a site of Ga, which in the perfect crystal has 6 neighbours at a mean 2.00 Å. One Fe has 6 O at 2.00 to 2.25 Å, and lies on a site of Ga, which in the perfect crystal has 6 neighbours at a mean 2.00 Å. The largest moments, in μB, are 3.63 on Fe.", "nearest_atoms_Å": ["Hf 0.00 1.51 -0.02", "Fe 0.00 -1.51 0.02", "O 0.45 0.10 -1.31", "O -1.97 -1.45 -0.35", "O -2.01 1.56 -0.35", "O 0.42 -3.12 -1.18", "O 0.34 3.17 -1.19", "O -0.13 0.14 1.55", "O 1.96 -1.45 0.77", "O 1.99 1.60 0.70", "O -0.12 -3.12 1.48", "O -0.14 3.15 1.45"]}, "Bader_charges_and_volumes_in_HSE06": "Hf +2.75 e and 9.7 Å³; Fe +1.48 e and 9.1 Å³", "elastic_dipole_eV": {"HSE06": [13.2, 14.3, 15.5, -0.2, 0.5, 0.0], "DD-r²SCAN": [14.5, 16.1, 17.1, -0.2, 0.5, 0.0], "r²SCAN": [12.6, 12.9, 15.3, -0.1, 0.2, 0.1]}, "relaxation_volume_Å3": {"HSE06": 12.5, "DD-r²SCAN": 12.7, "r²SCAN": 11.9}, "slopes_of_the_formation_energy": {"meV_per_%_of_biaxial_strain": {"(0 0 1)": {"HSE06": -182, "DD-r²SCAN": -200, "r²SCAN": -159}}, "meV_per_%_of_strain_under_uniaxial_stress": {"[1 0 0]": {"HSE06": -42, "DD-r²SCAN": -45, "r²SCAN": -39}}}}], "levels": [{"transition": "(+1/0)", "above_the_valence_band_eV": {"HSE06": 3.19, "DD-r²SCAN": 4.08, "r²SCAN": 2.6}, "growth_of_its_distance_from_the_valence_band_meV_per_GPa": {"HSE06": 18, "DD-r²SCAN": 17, "r²SCAN": 15}, "growth_of_its_distance_from_the_conduction_band_meV_per_GPa": {"HSE06": 29, "DD-r²SCAN": 28, "r²SCAN": 30}}], "agreement_of_the_methods": "Each of the defect's volumes and slopes has 3 methods. Of the 9 that aren't close to zero, they agree on every sign, and their range is a median 14% of the largest size. They agree on the order of the charges' volumes.", "series_in_HSE06": {"hydrostatic_pressure": {"volume_change_%": [-1.5, 0.0, 1.5], "pressure_GPa": [2.8, 0.0, -2.63], "band_gap_eV": [4.316, 4.19, 4.065], "charge_+1": {"change_in_formation_energy_meV": [166, 0, -162], "the_same_at_the_conduction_band_meV": [292, 0, -287], "mean_distance_from_Hf_to_its_6_nearest_O_Å": [2.07, 2.077, 2.083], "mean_distance_from_Fe_to_its_5_nearest_O_Å": [1.991, 2.0, 2.008]}, "charge_0": {"change_in_formation_energy_meV": [214, 0, -210], "mean_distance_from_Hf_to_its_5_nearest_O_Å": [2.046, 2.052, 2.058], "mean_distance_from_Fe_to_its_5_nearest_O_Å": [2.081, 2.092, 2.103]}, "(+1/0)_above_the_valence_band_eV": [3.234, 3.186, 3.138]}, "biaxial_strain_on_(0 0 1)": {"strain_%": [-2.0, -1.0, 0.0, 1.0, 2.0], "stress_GPa": [-7.17, -3.62, 0.0, 3.62, 7.17], "volume_change_per_unit_strain": 1.39, "band_gap_eV": [4.386, 4.293, 4.19, 4.038, 3.861], "rise_of_the_valence_top_beyond_its_mean_slope_meV": [-2, -1, 0, 41, 98], "charge_+1": {"change_in_formation_energy_meV": [299, 152, 0, -112, -206], "the_same_at_the_conduction_band_meV": [495, 255, 0, -264, -535], "mean_distance_from_Hf_to_its_6_nearest_O_Å": [2.064, 2.07, 2.077, 2.083, 2.089], "mean_distance_from_Fe_to_its_5_nearest_O_Å": [1.986, 1.993, 2.0, 2.007, 2.016]}, "charge_0": {"change_in_formation_energy_meV": [342, 177, 0, -185, -377], "mean_distance_from_Hf_to_its_5_nearest_O_Å": [2.045, 2.048, 2.052, 2.057, 2.062], "mean_distance_from_Fe_to_its_5_nearest_O_Å": [2.075, 2.083, 2.092, 2.102, 2.113]}, "(+1/0)_above_the_valence_band_eV": [3.229, 3.211, 3.186, 3.113, 3.014]}, "uniaxial_stress_along_[1 0 0]": {"strain_%": [-1.0, 0.0, 1.0], "stress_GPa": [-1.6, 0.0, 1.59], "volume_change_per_unit_strain": 0.39, "band_gap_eV": [4.221, 4.19, 4.157], "charge_+1": {"change_in_formation_energy_meV": [31, 0, -28], "the_same_at_the_conduction_band_meV": [61, 0, -61], "mean_distance_from_Hf_to_its_6_nearest_O_Å": [2.075, 2.077, 2.078], "mean_distance_from_Fe_to_its_5_nearest_O_Å": [1.997, 2.0, 2.003]}, "charge_0": {"change_in_formation_energy_meV": [42, 0, -41], "mean_distance_from_Hf_to_its_5_nearest_O_Å": [2.05, 2.052, 2.054], "mean_distance_from_Fe_to_its_5_nearest_O_Å": [2.09, 2.092, 2.095]}, "(+1/0)_above_the_valence_band_eV": [3.197, 3.186, 3.173]}}, "run_times": ["HSE06 relaxation and search for lower states of the perfect supercell, in the DFT code (170 atoms): 29 s on one H200.", "HSE06 relaxation and search for lower states, in the DFT code, 2 runs (170 atoms): 33 to 50 s each on one H100.", "HSE06 relaxations and searches for lower states under strain of the perfect supercell, in the DFT code, 2 runs (170 atoms): 53 to 57 s each on one H200.", "HSE06 relaxations and searches for lower states under strain of the perfect supercell, in the DFT code (170 atoms): 91 s on one H100.", "HSE06 relaxations and searches for lower states under strain, in the DFT code, 2 runs (170 atoms): 212 to 335 s each on one H100.", "DD-r²SCAN relaxation and search for lower states of the perfect supercell, in the DFT code (170 atoms): 42 s on one H200.", "DD-r²SCAN relaxation and search for lower states, in the DFT code, 2 runs (170 atoms): 51 to 71 s each on one H100.", "r²SCAN relaxation and search for lower states of the perfect supercell, in the DFT code (170 atoms): 139 s on 8 vCPUs (AMD EPYC).", "r²SCAN relaxation and search for lower states, in the DFT code, 2 runs (170 atoms): 302 to 491 s each on 8 vCPUs (AMD EPYC 9755)."]}